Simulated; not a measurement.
{"series": "Adsorption of compounds of C on bare CoSi₂(111), ending in a Si–Co–Si trilayer", "what_changes": "the ligands", "about": "These values are gathered from the members' own records, and the series may have further members that aren't given here. A pair of members is compared in the methods that have both. The methods disagree on it if two put it in opposite orders, each by more than any stated margin, and it's otherwise too close to tell if one is within that margin. Signs are counted likewise. A percentage is null where the mean size is within the margin. Agreement between methods doesn't show that they're right.", "quantities": [{"quantity": "adsorption energy, in eV", "methods_and_checks": ["Plane-wave PAW DFT, with one adsorbate in a periodic slab's cell. A learned potential proposed the poses, r²SCAN+rVV10 relaxed the best, and the other functionals took its lowest structure, which they relaxed again on metals and left as it was elsewhere, so another form may be lower in them. Each value is for the lowest structure found in which the adsorbate stays whole, counted from the clean slab and the free adsorbate, and is negative for binding. A member that reacted in every start, or in effect in its lowest structure, is missing. Reactions weren't searched for and no barrier was calculated, so a member with no remark on a lower product may be only metastable too. Members can also differ in their cell, as each one's coverage shows, and unlike surfaces in their slab's thickness and in how fully they're ended."], "members": [{"member": "CH4", "note": "0.9 per nm²; no bond to the surface; its class is unchecked against measurements", "r²SCAN+rVV10": -0.12, "rev-vdW-DF2": -0.12, "vdW-DF2": -0.13}, {"member": "CH3F", "note": "0.9 per nm²; no bond to the surface; its class is unchecked against measurements", "r²SCAN+rVV10": -0.2, "rev-vdW-DF2": -0.18, "vdW-DF2": -0.19}, {"member": "CH2F2", "note": "0.9 per nm²; no bond to the surface; its class is unchecked against measurements", "r²SCAN+rVV10": -0.21, "rev-vdW-DF2": -0.18, "vdW-DF2": -0.19}, {"member": "CHF3", "note": "0.9 per nm²; no bond to the surface; its class is unchecked against measurements", "r²SCAN+rVV10": -0.19, "rev-vdW-DF2": -0.16, "vdW-DF2": -0.17}, {"member": "CF4", "note": "0.9 per nm²; no bond to the surface; its class is unchecked against measurements", "r²SCAN+rVV10": -0.18, "rev-vdW-DF2": -0.14, "vdW-DF2": -0.17}], "agreement": {"margin": 0.05, "all methods": {"on_each_member's_sign": {"agree": 5, "disagree": 0}, "on_each_pair's_order": {"agree": 2, "disagree": 0, "too_close_to_tell": 8}}, "rev-vdW-DF2 against r²SCAN+rVV10": {"on_each_member's_sign": {"agree": 5, "disagree": 0}, "on_each_pair's_order": {"agree": 2, "disagree": 0, "too_close_to_tell": 8}, "mean_difference": 0.024, "mean_absolute_difference_as_percent_of_the_mean_size": 13.3, "mean_absolute_difference_in_changes_between_members_as_percent_of_their_mean_size": null}, "vdW-DF2 against r²SCAN+rVV10": {"on_each_member's_sign": {"agree": 5, "disagree": 0}, "on_each_pair's_order": {"agree": 2, "disagree": 0, "too_close_to_tell": 8}, "mean_difference": 0.01, "mean_absolute_difference_as_percent_of_the_mean_size": 7.8, "mean_absolute_difference_in_changes_between_members_as_percent_of_their_mean_size": null}}}]}